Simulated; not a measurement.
{"material": "P4₂/n Nb₃Si(110) on Pm-3m LaAlO₃(110)", "family": "metals on semiconductors and insulators", "design": {"substrate": "LaAlO3 Pm-3m", "film": "Nb3Si", "fit": 1}, "method": "One abrupt interface between two stoichiometric slabs in vacuum, at 0 K, with the film strained to the substrate. Indices are on the axes of each space group's standard setting. Each crystal was relaxed beforehand in r²SCAN+rVV10 in VASP. The learned potential PET-MAD ranked its faces and endings, and with D3 chose the arrangement, and but for magnetic metals and some other magnets set the film's thinning and inner displacements and each slab's far face, which DFT holds as they are. r²SCAN+rVV10 in our DFT code (PAW, 480 eV, dipole correction) relaxed up to 6 Å on each side of the interface, and the same atoms of each slab alone, for up to three pairs of endings. The values are those of the pair with the highest work of separation less the cost of its two cuts, which is the potential's less what the bare slabs gain in DFT. Band edges are those of the unstrained bulk crystals in HSE06, plus any spin–orbit shift from r²SCAN in VASP, lined up by the atoms' potentials in each slab's middle, and followed to the interface along any field there.", "check_against_measurements": {"summary": "The barriers were compared with published measurements on 249 pairs, whatever face was measured and with a pair's two barriers related by its measured gap, and were 0.45 eV off for electrons and 0.53 for holes (root mean square), with the largest misses on wide gaps. Their differences between two substrates under one metal beat predicting none, though for electrons only narrowly without the gaps of over 5 eV, but those between two metals on one substrate didn't: they were 0.44 eV off against 0.38, though 70% of those measured at 0.2 eV or more had the right sign. The works were compared with those of 62 pairs, mostly from liquid drops on ceramics or glass and then raised by 28% (the median by which the solid metals' calculated surface energies exceed their liquids' measured surface tensions), and were 0.76 J/m² too high on average, most of all on nitrides, SiC and diamond, and their differences were worse than predicting none (1.04 against 0.54 J/m²). The dipole is unchecked. Where two metals' barriers were calculated to differ by 0.65 eV or more, the measured difference was typically a third of that, so a ranking of metals is the calculation's, and may not hold in real contacts. The 25 electron barriers that were calculated at 0.6 eV or less, with 1.5 eV or more for holes, were 0.5 eV too low on average. About a fifth of the library was added after this comparison: most of its magnets, ordered alloys and semimetals, every crystal of over 24 atoms, and those with Pr, Nd or a noble gas. Eleven electron barriers with those metals, seven of them Cr's, were then 0.77 eV off, or 0.43 without Cr on BN, which was 2.2 eV too low. Three more were stopped unfinished.", "properties": {"electron barrier": {"bar": "missed, with an error in a change of substrate of 0.63 eV, against a bar of 0.40 and 1.31 for predicting no change", "least_change_taken_as_resolved": "0.65 eV"}, "hole barrier": {"bar": "missed, with an error in a change of substrate of 0.80 eV, against a bar of 0.40 and 1.71 for predicting no change", "least_change_taken_as_resolved": "0.8 eV"}}, "failed": {"a barrier's change between two metals on one substrate": "an error of 0.44 eV, against a bar of 0.40 and 0.38 for predicting no change", "work of separation": "an error in a change of 1.04 J/m², against a bar of 0.45 and 0.54 for predicting no change"}}, "known_limit": "Against measurements of liquid metals on crystals with a gap, this method's works of separation did worse than predicting no change. They are those of ideal, clean faces, and can be many times the measured ones, above all on diamond, SiC and nitrides.", "warnings": ["Only those faces of Nb₃Si that have small cells were tried, so it may have one of lower energy.", "Nothing tests how far the two crystals would react in time, or whether this interface could be grown. Other faces, endings or oxygen contents can give very different values."], "caution": "Some of these results are doubtful; see the notes after them.", "substrate": {"formula": "LaAlO3", "space_group": "Pm-3m", "lattice_lengths_A": [3.775, 3.775, 3.775], "face": "(110)", "cells_in_the_ending": 1, "outer_planes_before_relaxing": "O, LaAlO at 1.3 Å, O₂ at 2.7 Å (the cut goes through a plane of O₂, and leaves it partly filled, with O)", "on_the_relaxed_bare_face": "each element's outermost atom lies at a depth of 0.0 Å for O, 0.9 Å for La and 1.1 Å for Al", "hse06_gap_eV": 4.87, "r2scan_rvv10_gap_without_spin_orbit_coupling_eV": 4.0, "spin_orbit_coupling_included": true, "bare_ionisation_energy_eV": 7.39, "bare_electron_affinity_eV": 2.53}, "film": {"formula": "Nb3Si", "space_group": "P4_2/n", "lattice_lengths_A": [10.206, 10.206, 5.192], "face": "(110)", "cells_in_the_ending": 1, "outer_planes_before_relaxing": "Nb₆, Nb₂ at 0.3 Å, Nb₂ at 1.5 Å, Si₂ at 2.1 Å", "on_the_relaxed_bare_face": "each element's outermost atom lies at a depth of 0.0 Å for Nb and 1.9 Å for Si", "note": "The lattice lengths are the unstrained crystal's, and the bare levels the strained film's.", "bare_work_function_eV": 4.24}, "fit": "1 cell of Nb₃Si(110) on 4 of LaAlO₃(110), with [001] along [1-10], in 80.6 Å² and 204 atoms; the film is strained by +4.6% and +2.8% in the plane and −2.6% along its normal", "values": {"electron_barrier_eV": 0.78, "hole_barrier_eV": 4.09, "work_of_separation_J_per_m2": 2.38, "shortest_distance_across_A": 2.07, "interface_dipole_eV": 0.93}, "standard_errors": {}, "definitions": {"electron_barrier_eV": "The substrate's conduction edge less the Fermi level.", "hole_barrier_eV": "The Fermi level less the substrate's valence edge.", "work_of_separation_J_per_m2": "The energy to part the interface into two relaxed slabs, with the film still strained.", "shortest_distance_across_A": "The shortest distance between an atom of the substrate and one of the film.", "interface_dipole_eV": "How far joining raises the film's levels against the substrate's, from where a common vacuum level puts them."}, "search": ["the learned potential PET-MAD, with D3's dispersion, relaxed 40 placings of 3 pairs of endings, and has a work of separation of 2.62 J/m² for this one", "LaAlO₃ ends, before relaxing and in one cell of its face, in O, LaAlO at 1.3 Å, O₂ at 2.7 Å (the cut goes through a plane of O₂, and leaves it partly filled, with O)", "Nb₃Si ends, before relaxing and in one cell of its face, in Nb₆, Nb₂ at 0.3 Å, Nb₂ at 1.5 Å, Si₂ at 2.1 Å"], "other_endings": ["in the same DFT with Nb₃Si ending in Nb₄, Nb₂Si₂ at 0.5 Å, Si₂ at 1.0 Å, Nb₂ at 1.6 Å, which ranks 0.39 J/m² behind: electron barrier 0.94 eV, hole barrier 3.93 eV, dipole +0.45 eV and work of separation 1.69 J/m², with a bare work function of 3.92 eV for Nb₃Si and Nb–O nearest across (its joined cell's furthest atom, of O, moved 0.47 Å)", "in the same DFT with Nb₃Si ending in Nb₂, Si₂ at 0.6 Å, Nb₂Si₂ at 1.1 Å, Nb₄ at 1.5 Å, which ranks 0.67 J/m² behind: electron barrier 1.39 eV, hole barrier 3.48 eV, dipole +0.34 eV and work of separation 1.72 J/m², with a bare work function of 4.25 eV for Nb₃Si and Nb–O nearest across (its joined cell's furthest atom, of Nb, moved 1.06 Å)"], "bonding": "shortest distance across 2.07 Å (Nb–O, the film's atom first); contacts within 1.17 times their covalent radii and 0.7 Å of both atoms' shortest: Nb–O 13.6 per nm² at 2.07–2.59 Å, Nb–Al 3.7 per nm² at 2.83–2.88 Å, Nb–La 1.2 per nm² at 3.54 Å", "structure": {"cell_A": [[0.0, 5.338, 0.0], [-15.099, 0.0, 0.0], [0.0, 0.0, 46.08]], "symbols": "O La Al O O O La Al O O O La Al O O O La Al O O O La Al O O O La Al O O O La Al O O O La Al O O O La Al O O O La Al O O O La Al O O O La Al O O O La Al O O O La Al O O O La Al O O O La Al O O O La Al O O O La Al O O O La Al O O O La Al O O O La Al O O O La Al O O O La Al O O O La Al O O O La Al O O O La Al O O O La Al O O O La Al O O Nb Nb Si Si Si Si Nb Nb Nb Nb Nb Nb Nb Nb Nb Nb Nb Nb Si Si Si Si Nb Nb Nb Nb Nb Nb Nb Nb Nb Nb Nb Nb Si Si Si Si Nb Nb Nb Nb Nb Nb Nb Nb Nb Nb Nb Nb Si Si Si Si Nb Nb Nb Nb Nb Nb Nb Nb Nb Nb", "substrate_atoms": 140, "positions_from_the_learned_potential_A": [[-9.44, 4.32, 7.06], [-11.32, 5.28, 8.02], [-9.44, 2.82, 8.13], [-11.32, 2.53, 7.96], [-9.44, 1.28, 9.27], [-9.44, 3.9, 9.59], [-11.33, 2.65, 10.77], [-9.44, 0.0, 10.74], [-11.32, 0.02, 10.74], [-9.44, 4.06, 12.15], [-9.44, 1.38, 12.04], [-11.32, 0.0, 13.42], [-9.44, 2.67, 13.42], [-11.32, 2.67, 13.42], [-9.44, 1.33, 14.75], [-9.44, 4.0, 14.75], [-11.32, 2.67, 16.09], [-9.44, 0.0, 16.09], [-11.32, 0.0, 16.09], [-9.44, 4.0, 17.42], [-9.44, 1.33, 17.42], [-11.32, 0.0, 18.76], [-9.44, 2.67, 18.76], [-11.32, 2.67, 18.76], [-9.44, 1.37, 20.17], [-9.45, 4.01, 20.11], [-11.31, 2.68, 21.37], [-9.39, 5.32, 21.48], [-11.29, 0.03, 21.47], [-9.41, 3.92, 22.78], [-9.35, 1.28, 22.99], [-11.39, 5.31, 23.99], [-9.51, 2.7, 24.16], [-11.38, 2.6, 24.13], [-9.65, 4.19, 25.41], [-5.66, 4.32, 7.06], [-7.55, 5.28, 8.02], [-5.66, 2.82, 8.13], [-7.55, 2.53, 7.96], [-5.66, 1.28, 9.27], [-5.66, 3.9, 9.59], [-7.55, 2.65, 10.77], [-5.66, 0.0, 10.74], [-7.55, 0.02, 10.74], [-5.66, 4.06, 12.15], [-5.66, 1.38, 12.04], [-7.55, 0.0, 13.42], [-5.66, 2.67, 13.42], [-7.55, 2.67, 13.42], [-5.66, 1.33, 14.75], [-5.66, 4.0, 14.75], [-7.55, 2.67, 16.09], [-5.66, 0.0, 16.09], [-7.55, 0.0, 16.09], [-5.66, 4.0, 17.42], [-5.66, 1.33, 17.42], [-7.55, 0.0, 18.76], [-5.66, 2.67, 18.76], [-7.55, 2.67, 18.76], [-5.66, 1.38, 20.19], [-5.65, 4.03, 20.09], [-7.55, 2.67, 21.4], [-5.72, 5.32, 21.48], [-7.56, 5.33, 21.4], [-5.71, 3.87, 22.7], [-5.78, 1.23, 23.0], [-7.57, 0.05, 24.49], [-5.56, 2.69, 24.1], [-7.59, 2.66, 24.65], [-5.5, 4.19, 25.26], [-1.89, 4.32, 7.06], [-3.77, 5.28, 8.02], [-1.89, 2.82, 8.13], [-3.77, 2.53, 7.96], [-1.89, 1.28, 9.27], [-1.89, 3.9, 9.59], [-3.78, 2.65, 10.77], [-1.89, 0.0, 10.74], [-3.77, 0.02, 10.74], [-1.89, 4.06, 12.15], [-1.89, 1.38, 12.04], [-3.77, 0.0, 13.42], [-1.89, 2.67, 13.42], [-3.77, 2.67, 13.42], [-1.89, 1.33, 14.75], [-1.89, 4.0, 14.75], [-3.77, 2.67, 16.09], [-1.89, 0.0, 16.09], [-3.77, 0.0, 16.09], [-1.89, 4.0, 17.42], [-1.89, 1.33, 17.42], [-3.77, 0.0, 18.76], [-1.89, 2.67, 18.76], [-3.77, 2.67, 18.76], [-1.9, 1.35, 20.13], [-1.92, 4.01, 20.09], [-3.78, 2.68, 21.37], [-1.89, 5.33, 21.4], [-3.8, 0.03, 21.48], [-1.89, 3.97, 22.71], [-1.84, 1.27, 22.82], [-3.67, 5.32, 23.98], [-1.83, 2.65, 24.1], [-3.71, 2.6, 24.05], [-1.91, 4.05, 25.38], [-13.21, 4.32, 7.06], [-15.1, 5.28, 8.02], [-13.21, 2.82, 8.13], [-15.1, 2.53, 7.96], [-13.21, 1.28, 9.27], [-13.21, 3.9, 9.59], [-0.0, 2.65, 10.77], [-13.21, 0.0, 10.74], [-15.1, 0.02, 10.74], [-13.21, 4.06, 12.15], [-13.21, 1.38, 12.04], [0.0, 0.0, 13.42], [-13.21, 2.67, 13.42], [0.0, 2.67, 13.42], [-13.21, 1.33, 14.75], [-13.21, 4.0, 14.75], [0.0, 2.67, 16.09], [-13.21, 0.0, 16.09], [0.0, 0.0, 16.09], [-13.21, 4.0, 17.42], [-13.21, 1.33, 17.42], [0.0, 0.0, 18.76], [-13.21, 2.67, 18.76], [0.0, 2.67, 18.76], [-13.2, 1.36, 20.13], [-13.17, 4.02, 20.08], [-0.01, 2.65, 21.38], [-13.21, 5.32, 21.4], [-15.1, 5.32, 21.38], [-13.2, 3.94, 22.68], [-13.24, 1.24, 22.82], [-0.01, 5.24, 23.97], [-13.3, 2.63, 24.04], [-0.01, 2.65, 23.96], [-13.18, 4.0, 25.31], [-7.59, 0.31, 39.0], [-0.04, 2.65, 39.0], [-9.82, 1.7, 39.02], [-2.27, 1.27, 39.02], [-5.35, 4.12, 38.57], [-12.9, 4.18, 38.57], [-10.16, 4.34, 38.41], [-2.61, 3.97, 38.42], [-4.77, 1.39, 38.22], [-12.32, 1.57, 38.22], [-7.51, 2.81, 37.83], [-15.07, 0.16, 37.84], [-7.01, 0.0, 36.48], [-14.56, 2.97, 36.48], [-9.81, 1.33, 36.4], [-2.26, 1.64, 36.4], [-4.32, 4.02, 36.11], [-11.87, 4.29, 36.11], [-9.23, 3.97, 36.04], [-1.68, 4.34, 36.04], [-4.78, 1.31, 35.64], [-12.34, 1.66, 35.64], [-7.16, 2.6, 35.02], [-14.71, 0.37, 35.02], [-10.31, 2.73, 33.95], [-2.76, 0.24, 33.95], [-8.63, 5.3, 33.85], [-1.09, 3.01, 33.84], [-13.47, 3.01, 33.67], [-5.91, 5.3, 33.68], [-11.78, 0.24, 33.57], [-4.24, 2.73, 33.57], [-14.93, 0.34, 32.46], [-7.37, 2.63, 32.45], [-2.17, 1.65, 31.89], [-9.71, 1.32, 31.89], [-12.85, 4.32, 31.46], [-5.29, 4.01, 31.46], [-2.58, 4.28, 31.39], [-10.18, 4.02, 31.45], [-12.26, 1.6, 31.24], [-4.72, 1.36, 31.25], [-15.02, 2.91, 30.84], [-7.48, 0.07, 30.94], [-14.68, 0.12, 29.53], [-7.14, 2.89, 29.62], [-2.39, 1.34, 29.26], [-9.88, 1.57, 29.34], [-12.0, 4.12, 29.0], [-4.41, 4.32, 29.04], [-1.72, 3.95, 28.94], [-9.3, 4.27, 29.05], [-12.45, 1.46, 28.68], [-4.94, 1.7, 28.73], [-14.82, 2.56, 27.86], [-7.25, 0.32, 28.06], [-2.93, 2.72, 26.79], [-10.25, 0.24, 26.99], [-1.43, 0.2, 26.89], [-8.82, 2.87, 26.9], [-6.18, 2.86, 26.81], [-13.45, 0.05, 26.8], [-4.83, 0.21, 26.72], [-11.89, 2.59, 26.46]], "relaxed_positions_A": [[-9.44, 4.32, 7.06], [-11.32, 5.28, 8.02], [-9.44, 2.82, 8.13], [-11.32, 2.53, 7.96], [-9.44, 1.28, 9.27], [-9.44, 3.9, 9.59], [-11.33, 2.65, 10.77], [-9.44, 0.0, 10.74], [-11.32, 0.02, 10.74], [-9.44, 4.06, 12.15], [-9.44, 1.38, 12.04], [-11.32, 0.0, 13.42], [-9.44, 2.67, 13.42], [-11.32, 2.67, 13.42], [-9.44, 1.33, 14.75], [-9.44, 4.0, 14.75], [-11.32, 2.67, 16.09], [-9.44, 0.0, 16.09], [-11.32, 0.0, 16.09], [-9.44, 4.0, 17.42], [-9.44, 1.33, 17.42], [-11.32, 0.0, 18.76], [-9.44, 2.67, 18.76], [-11.32, 2.67, 18.76], [-9.46, 1.38, 20.16], [-9.48, 4.02, 20.09], [-11.31, 2.68, 21.4], [-9.38, 5.33, 21.49], [-11.29, 0.04, 21.49], [-9.37, 3.92, 22.76], [-9.3, 1.28, 22.99], [-11.37, 5.34, 24.04], [-9.49, 2.74, 24.15], [-11.36, 2.6, 24.08], [-9.65, 4.19, 25.43], [-5.66, 4.32, 7.06], [-7.55, 5.28, 8.02], [-5.66, 2.82, 8.13], [-7.55, 2.53, 7.96], [-5.66, 1.28, 9.27], [-5.66, 3.9, 9.59], [-7.55, 2.65, 10.77], [-5.66, 0.0, 10.74], [-7.55, 0.02, 10.74], [-5.66, 4.06, 12.15], [-5.66, 1.38, 12.04], [-7.55, 0.0, 13.42], [-5.66, 2.67, 13.42], [-7.55, 2.67, 13.42], [-5.66, 1.33, 14.75], [-5.66, 4.0, 14.75], [-7.55, 2.67, 16.09], [-5.66, 0.0, 16.09], [-7.55, 0.0, 16.09], [-5.66, 4.0, 17.42], [-5.66, 1.33, 17.42], [-7.55, 0.0, 18.76], [-5.66, 2.67, 18.76], [-7.55, 2.67, 18.76], [-5.65, 1.39, 20.17], [-5.63, 4.06, 20.05], [-7.56, 2.65, 21.44], [-5.73, 5.32, 21.48], [-7.56, 5.34, 21.3], [-5.78, 3.87, 22.67], [-5.84, 1.24, 22.97], [-7.56, 0.08, 24.62], [-5.57, 2.71, 24.07], [-7.58, 2.69, 24.71], [-5.44, 4.18, 25.26], [-1.89, 4.32, 7.06], [-3.77, 5.28, 8.02], [-1.89, 2.82, 8.13], [-3.77, 2.53, 7.96], [-1.89, 1.28, 9.27], [-1.89, 3.9, 9.59], [-3.78, 2.65, 10.77], [-1.89, 0.0, 10.74], [-3.77, 0.02, 10.74], [-1.89, 4.06, 12.15], [-1.89, 1.38, 12.04], [-3.77, 0.0, 13.42], [-1.89, 2.67, 13.42], [-3.77, 2.67, 13.42], [-1.89, 1.33, 14.75], [-1.89, 4.0, 14.75], [-3.77, 2.67, 16.09], [-1.89, 0.0, 16.09], [-3.77, 0.0, 16.09], [-1.89, 4.0, 17.42], [-1.89, 1.33, 17.42], [-3.77, 0.0, 18.76], [-1.89, 2.67, 18.76], [-3.77, 2.67, 18.76], [-1.91, 1.35, 20.1], [-1.93, 4.02, 20.08], [-3.79, 2.69, 21.39], [-1.87, 5.34, 21.41], [-3.81, 0.03, 21.5], [-1.85, 4.0, 22.71], [-1.81, 1.29, 22.79], [-3.68, 5.37, 24.0], [-1.85, 2.7, 24.07], [-3.74, 2.62, 23.88], [-1.99, 4.0, 25.4], [-13.21, 4.32, 7.06], [-15.1, 5.28, 8.02], [-13.21, 2.82, 8.13], [-15.1, 2.53, 7.96], [-13.21, 1.28, 9.27], [-13.21, 3.9, 9.59], [-0.0, 2.65, 10.77], [-13.21, 0.0, 10.74], [-15.1, 0.02, 10.74], [-13.21, 4.06, 12.15], [-13.21, 1.38, 12.04], [0.0, 0.0, 13.42], [-13.21, 2.67, 13.42], [0.0, 2.67, 13.42], [-13.21, 1.33, 14.75], [-13.21, 4.0, 14.75], [0.0, 2.67, 16.09], [-13.21, 0.0, 16.09], [0.0, 0.0, 16.09], [-13.21, 4.0, 17.42], [-13.21, 1.33, 17.42], [0.0, 0.0, 18.76], [-13.21, 2.67, 18.76], [0.0, 2.67, 18.76], [-13.19, 1.36, 20.12], [-13.16, 4.04, 20.05], [-0.01, 2.66, 21.42], [-13.21, 5.33, 21.41], [-15.09, 5.33, 21.33], [-13.21, 3.95, 22.66], [-13.26, 1.26, 22.81], [-0.02, 5.31, 24.09], [-13.28, 2.68, 24.01], [-0.01, 2.67, 23.98], [-13.15, 4.0, 25.3], [-7.64, 0.25, 39.09], [-0.09, 2.59, 39.09], [-9.87, 1.64, 39.11], [-2.32, 1.21, 39.11], [-5.4, 4.06, 38.66], [-12.95, 4.12, 38.66], [-10.22, 4.28, 38.5], [-2.66, 3.9, 38.51], [-4.83, 1.33, 38.31], [-12.37, 1.51, 38.31], [-7.56, 2.75, 37.92], [-15.12, 0.1, 37.93], [-7.06, -0.06, 36.57], [-14.61, 2.91, 36.57], [-9.86, 1.27, 36.49], [-2.31, 1.57, 36.49], [-4.37, 3.96, 36.2], [-11.92, 4.23, 36.2], [-9.28, 3.9, 36.13], [-1.73, 4.28, 36.13], [-4.84, 1.25, 35.73], [-12.39, 1.6, 35.73], [-7.21, 2.54, 35.11], [-14.77, 0.3, 35.11], [-10.36, 2.67, 34.04], [-2.82, 0.17, 34.04], [-8.68, 5.24, 33.94], [-1.14, 2.94, 33.93], [-13.52, 2.94, 33.76], [-5.96, 5.24, 33.77], [-11.84, 0.18, 33.66], [-4.29, 2.67, 33.66], [-14.98, 0.28, 32.55], [-7.42, 2.57, 32.54], [-2.22, 1.58, 31.98], [-9.76, 1.25, 31.98], [-12.9, 4.26, 31.55], [-5.34, 3.94, 31.55], [-2.63, 4.23, 31.5], [-10.21, 3.96, 31.52], [-12.32, 1.55, 31.31], [-4.78, 1.29, 31.32], [-15.07, 2.83, 30.99], [-7.52, 0.01, 31.06], [-14.65, 0.01, 29.62], [-7.11, 2.85, 29.66], [-2.34, 1.24, 29.34], [-9.85, 1.57, 29.4], [-11.98, 3.98, 29.1], [-4.43, 4.27, 29.15], [-1.72, 3.86, 29.07], [-9.27, 4.26, 29.13], [-12.39, 1.32, 28.75], [-4.89, 1.66, 28.78], [-14.75, 2.46, 28.02], [-7.18, 0.32, 28.13], [-2.86, 2.65, 26.94], [-10.29, 0.19, 27.09], [-1.42, 0.06, 27.0], [-8.8, 2.86, 26.95], [-6.12, 2.86, 26.85], [-13.5, -0.04, 26.88], [-4.73, 0.13, 26.8], [-12.03, 2.55, 26.55]], "largest_force_eV_per_A": 0.038}, "notes_on_the_results": {"warnings": ["LaAlO₃'s bare levels, and so the dipole, are those of its partly filled plane, and may be far from a real surface's. So may the line-up, where the crystals hardly bond."]}, "run_times": ["structure search with the learned potential PET-MAD and D3 (204 atoms): 685 s on 16 vCPUs (AMD EPYC).", "r²SCAN+rVV10 potentials and edges of a bulk crystal in our DFT code (5 atoms): 4 s on 16 vCPUs (AMD EPYC).", "HSE06 band edges of a bulk crystal in our DFT code (5 atoms): 5 s on 16 vCPUs (AMD EPYC).", "r²SCAN+rVV10 relaxation of a slab in our DFT code, 7 runs (64 to 204 atoms): 104 to 3,789 s each on 16 vCPUs (AMD EPYC, Intel Xeon).", "r²SCAN+rVV10 single point of a slab in our DFT code, 7 runs (64 to 204 atoms): 50 to 479 s each on 16 vCPUs (AMD EPYC, Intel Xeon)."]}